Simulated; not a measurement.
{"formula": "Ca5Sn4", "space_group": "Pnma", "property": "magnetic ground state among collinear orders", "method": {"name": "r²SCAN", "program": "dft", "known_error": "On metals with no moment on V to Ni or in an f shell in our tests, it told rightly whether a magnet has a net moment or is an antiferromagnet in 4 of 7, gave moments to 7 of 18 that have no magnetic order, and made weak magnets' moments several times too large. Its competing phases and elements may have used any of our builds. Put on one zero, their energies agreed within 0.13 meV per atom in nine of ten, but about one magnetic run in fifty ended in another state."}, "notes": ["The values with spin–orbit coupling rest on a further run, with no atom moved and the spins started along c. All the others leave it out."], "caution": "Some of these results are doubtful; see the notes after them.", "structure": {"cell": {"a": 8.063, "b": 16.377, "c": 8.449}, "sites": [["Ca", "4c", 0.1516, 0.25, 0.0033], ["Ca", "8d", 0.0149, 0.5984, 0.6808], ["Ca", "8d", 0.1753, 0.6239, 0.1734], ["Sn", "4c", 0.0266, 0.25, 0.6084], ["Sn", "4c", 0.2719, 0.25, 0.3641], ["Sn", "8d", 0.1604, 0.0399, 0.9745]], "relaxed_in": "r²SCAN", "starting_structure": "a guess, made by putting other elements into another crystal's structure, and relaxing or resizing it with learned potentials"}, "values": {"magnetic_order": "ferromagnetic", "kind_of_order_is_decided_in_this_method": false, "net_moment_μB_per_formula_unit": 0.25, "magnetisation_T": 0.01, "spin_polarisation_at_fermi_level_percent": -9, "with_spin_orbit": {"net_spin_moment_μB_per_formula_unit": 0.18}, "without_it_on_the_same_k_points": {"net_spin_moment_μB_per_formula_unit": 0.34}}, "ground_state": {"method": "r²SCAN", "program": "dft", "energy_above_hull_meV_per_atom": 29}, "notes_on_the_results": {"notes": ["The polarisation is averaged over about 0.1 eV, and is negative since it favours the minority spin.", "The magnetic order is undecided, since a rougher run with opposed spins, which are slight within the atomic spheres, ended near or below parallel spins and wasn't followed up. The values are for the lowest of the other states. The moment lies between the atoms. DFT often gives a metal weak moments that the real one lacks, so this one's may not be real.", "No state is clearly lower than this one, of those found from eight collinear starts. One rougher run, whose opposed spins are slight within the atomic spheres, ended 0.1 meV per magnetic atom above parallel spins, and isn't counted among the other states. The atoms that count as magnetic here are 1/5 of the Ca and half of the Sn.", "Its states at the Fermi level have no value with spin–orbit coupling, since the ground state and the further runs with it and without it don't all have the same net moment, which may or may not be the coupling's doing."]}}